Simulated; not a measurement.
{"material": "amorphous Al₄₀Si₃₃Sc₂₇ oxide", "family": "silicate, aluminate and oxynitride glasses", "design": {"Al": 40, "Mg": 0, "Sr": 0, "La": 0, "Y": 0, "Sc": 27, "Ta": 0, "Ti": 0, "nitrogen": 0}, "nominal_atomic_percent": {"Al": 15.01, "Si": 12.38, "Sc": 10.13, "O": 62.48}, "method": "One small cell of this glass, which a learned potential quenched from the melt. r²SCAN in the DFT code relaxed the atoms without spin, in a cell whose volume the potential had set, and HSE06 was run on the result. A gap lies between a cell's highest filled and lowest empty levels at Γ, so tail and defect states count. The formation energy is from the elements' crystals and O₂ and N₂ molecules, with no correction. The quench is many orders of magnitude faster than any real melt's, and the glass has no hydrogen or pores, so a deposited film may be denser or lighter. This composition may crystallise or unmix when it is really melted.", "check_against_measurements": "None of these values has been checked against measurements.", "atoms_in_the_cell": {"Al": 12, "O": 50, "Sc": 8, "Si": 10}, "shows_crystalline_order": false, "formation_energy_ev_per_atom": -3.184, "r2scan_gap_ev": 4.439, "hse06_gap_ev": 5.664, "relaxation": {"converged": true, "steps": 8, "energy_change_ev": -0.102, "largest_force_left_ev_per_angstrom": 0.05}, "structure_from_the_learned_potential": {"cubic_cell_side_angstrom": 10.057, "positions_angstrom": {"Al": [[8.335, 9.84, 2.072], [0.422, 2.281, 2.77], [3.402, 0.681, 2.054], [6.173, 7.079, 4.251], [9.466, 6.58, 2.5], [3.584, 1.494, 9.228], [0.63, 1.731, 0.256], [3.341, 8.863, 4.206], [0.726, 4.943, 0.742], [7.143, 4.783, 6.124], [2.703, 3.365, 3.959], [9.381, 0.065, 8.093]], "O": [[2.313, 7.369, 5.196], [4.558, 0.98, 0.726], [2.422, 1.97, 2.881], [3.819, 5.498, 0.374], [2.761, 1.538, 7.515], [3.197, 4.993, 3.417], [0.883, 3.326, 4.216], [0.024, 0.711, 1.727], [2.417, 7.795, 9.932], [5.792, 0.919, 5.585], [4.905, 7.679, 1.234], [9.288, 5.437, 3.798], [6.422, 3.457, 6.999], [3.745, 5.767, 7.866], [8.733, 3.837, 5.858], [0.295, 9.06, 9.285], [3.823, 3.267, 8.919], [2.642, 9.087, 7.772], [8.36, 8.765, 7.415], [6.128, 2.276, 3.288], [8.092, 4.143, 9.157], [4.586, 0.121, 3.401], [7.26, 8.874, 0.914], [7.04, 3.966, 1.525], [2.196, 0.925, 0.275], [1.181, 6.336, 1.847], [0.63, 3.236, 1.233], [6.909, 8.102, 5.499], [0.505, 0.211, 6.771], [5.902, 5.528, 5.091], [6.76, 6.279, 0.184], [5.699, 8.609, 8.647], [9.645, 7.578, 5.458], [4.457, 7.433, 4.021], [9.445, 8.333, 2.26], [8.768, 2.588, 3.103], [2.783, 0.003, 5.338], [1.593, 4.779, 9.318], [5.099, 1.033, 8.269], [7.91, 6.143, 6.9], [7.077, 6.951, 2.738], [7.643, 0.831, 8.213], [7.528, 1.317, 1.196], [9.094, 5.586, 0.998], [3.617, 3.544, 5.457], [9.824, 1.718, 8.839], [0.998, 7.102, 7.618], [2.583, 9.072, 2.542], [7.31, 9.995, 3.519], [0.944, 5.281, 5.795]], "Sc": [[6.237, 0.339, 9.879], [4.689, 2.431, 6.802], [3.289, 6.522, 2.073], [8.248, 2.776, 7.834], [4.435, 7.241, 9.251], [3.789, 5.64, 5.315], [1.06, 8.882, 1.256], [6.383, 9.663, 7.089]], "Si": [[2.112, 0.259, 6.763], [8.254, 7.591, 6.338], [7.396, 2.563, 2.281], [7.688, 4.942, 0.402], [3.204, 4.754, 9.088], [0.977, 6.907, 5.996], [6.511, 7.477, 1.294], [5.992, 0.776, 3.957], [9.908, 4.443, 4.886], [1.56, 8.226, 8.616]]}}, "structure_relaxed_by_dft": {"cubic_cell_side_angstrom": 10.057, "positions_angstrom": {"Al": [[8.323, 9.814, 2.085], [0.434, 2.29, 2.775], [3.421, 0.683, 2.062], [6.146, 7.09, 4.265], [9.561, 6.558, 2.486], [3.589, 1.496, 9.231], [0.628, 1.726, 0.24], [3.305, 8.857, 4.213], [0.739, 4.913, 0.698], [7.141, 4.773, 6.107], [2.716, 3.356, 3.986], [9.377, 0.068, 8.078]], "O": [[2.292, 7.39, 5.202], [4.561, 0.992, 0.723], [2.43, 1.969, 2.896], [3.796, 5.506, 0.35], [2.764, 1.528, 7.533], [3.216, 4.981, 3.433], [0.892, 3.341, 4.217], [0.012, 0.709, 1.724], [2.351, 7.795, 9.932], [5.789, 0.915, 5.59], [4.877, 7.684, 1.194], [9.282, 5.443, 3.785], [6.445, 3.452, 7.01], [3.739, 5.781, 7.855], [8.729, 3.825, 5.832], [0.277, 9.09, 9.288], [3.851, 3.276, 8.91], [2.649, 9.056, 7.791], [8.34, 8.763, 7.421], [6.142, 2.269, 3.301], [8.11, 4.128, 9.186], [4.597, 0.118, 3.398], [7.246, 8.867, 0.918], [7.076, 3.963, 1.55], [2.194, 0.917, 0.284], [1.237, 6.244, 1.859], [0.636, 3.22, 1.225], [6.889, 8.105, 5.513], [0.526, 0.163, 6.774], [5.884, 5.536, 5.103], [6.766, 6.257, 0.206], [5.663, 8.63, 8.656], [9.629, 7.604, 5.435], [4.43, 7.435, 4.031], [9.484, 8.314, 2.253], [8.782, 2.568, 3.119], [2.823, 0.015, 5.359], [1.598, 4.746, 9.272], [5.123, 1.042, 8.276], [7.924, 6.133, 6.856], [7.003, 6.976, 2.743], [7.658, 0.854, 8.181], [7.521, 1.308, 1.214], [9.128, 5.586, 0.988], [3.619, 3.557, 5.485], [9.829, 1.727, 8.821], [0.942, 7.134, 7.601], [2.566, 9.087, 2.549], [7.316, 9.992, 3.531], [0.929, 5.308, 5.785]], "Sc": [[6.233, 0.357, 9.895], [4.714, 2.428, 6.818], [3.31, 6.454, 2.058], [8.287, 2.798, 7.832], [4.351, 7.306, 9.227], [3.787, 5.633, 5.324], [1.069, 8.954, 1.246], [6.394, 9.675, 7.103]], "Si": [[2.134, 0.244, 6.785], [8.247, 7.597, 6.325], [7.406, 2.555, 2.296], [7.708, 4.941, 0.424], [3.207, 4.749, 9.056], [0.95, 6.931, 5.985], [6.482, 7.472, 1.287], [5.999, 0.771, 3.968], [9.91, 4.453, 4.883], [1.514, 8.241, 8.611]]}}, "run_times": ["a learned potential's quench at 7 K/ps in LAMMPS, 4 melts to a run, 4 runs (397 to 400 atoms): 3,647 to 4,753 s each on 4 vCPUs (AMD EPYC).", "a learned potential's quench of 6 small cells in LAMMPS (80 atoms): 310 s on 4 vCPUs (AMD EPYC).", "r²SCAN relaxation, 6 runs (80 atoms): 17 to 115 s each on 16 vCPUs (AMD EPYC, Intel Xeon).", "r²SCAN single point, 6 runs (80 atoms): 6 to 14 s each on 16 vCPUs (AMD EPYC, Intel Xeon).", "HSE06 single point, 6 runs (80 atoms): 16 to 24 s each on 16 vCPUs (AMD EPYC)."]}